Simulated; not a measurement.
{"formula": "La5InSe8", "space_group": "I-4", "property": "orbital make-up of the electronic states", "method": {"name": "r²SCAN+rVV10, with Löwdin's projections of the states", "program": "our DFT code", "known_error": "In our tests on 61 crystals, our DFT code and VASP agreed within 0.05 eV on a centre and 1 point on a share nine times in ten, but another choice of orbitals often changes a share by 10 to 60% of itself, and typically moves a centre by 0.1 eV, or by 0.3 for an early metal's d and 0.7 for a metal's p."}, "notes": ["Our DFT code projects the states on free atoms' orbitals, made orthogonal by Löwdin's method, and our own script averages over energy, so counts and shares are approximate.", "A shell's centre is the mean energy of the middle 80% of its filled states, over all its element's atoms, and its marks are the means around their 10% and 90% points. Its count includes its share of the bonds, so a formally empty shell has one too.", "Energies are from the valence-band top, and states are counted down to −12 eV, or −17 for La 5d, In 5s, In 5p and Se 4p. A shell may have gaps between its marks, so its centre is a mean and needn't be a level. Weight in a distant band can pull a mark far out, and the centre too.", "The shares of the highest filled and the lowest empty state are means over any states that are degenerate with them. Those within 0.3 eV can differ, since a flatter band nearby can outweigh that state.", "The rest of the states lies in shells that aren't named, such as most elements' outer s, or in no orbital, as between the atoms. Most metals' empty p shells aren't projected on, so their neighbours' counts and shares take in part of that weight.", "The d shell of La is wide enough to take in part of the neighbours' states, so its weight in the filled states can be too high.", "The f shell of La is empty in the free atom, so its count is mixed in from other states, and its weight in the filled states depends much on the projection.", "r²SCAN puts the empty f levels of La too low, so their share of the lowest empty states can be too high.", "These states are calculated without spin–orbit coupling, which would split In 5p and Se 4p."], "caution": "The crystal's structure or ground state is in some doubt; see the notes after the results.", "values": {"filled_shells": {"La 5d": {"electrons_per_atom": 1.8, "centre_eV": null, "lower_mark_eV": null, "upper_mark_eV": -1.7}, "La 4f": {"electrons_per_atom": 0.2, "centre_eV": -2.18, "lower_mark_eV": -3.7, "upper_mark_eV": -1.0}, "In 5s": {"electrons_per_atom": 1.8, "centre_eV": -2.91, "lower_mark_eV": -5.6, "upper_mark_eV": -0.3}, "In 5p": {"electrons_per_atom": 1.1, "centre_eV": null, "lower_mark_eV": null, "upper_mark_eV": -2.0}, "Se 4p": {"electrons_per_atom": 4.5, "centre_eV": -2.88, "lower_mark_eV": -4.3, "upper_mark_eV": -1.5}}, "shares_within_0.3_eV_of_the_valence_band_top_percent": {"Se 4p": 42, "In 5s": 37, "La 5d": 13, "La 4f": 4, "In 5p": 1, "the rest": 4}, "shares_within_0.3_eV_of_the_conduction_band_bottom_percent": {"La 5d": 64, "La 4f": 22, "Se 4p": 7, "In 5p": 1, "the rest": 5}, "shares_of_the_highest_filled_state_percent": {"Se 4p": 46, "In 5s": 36, "La 5d": 9, "La 4f": 5, "In 5p": 1, "the rest": 4}, "shares_of_the_lowest_empty_state_percent": {"La 5d": 70, "La 4f": 18, "Se 4p": 7, "the rest": 5}}, "structure": {"cell": {"a": 9.14, "c": 9.047}, "sites": [["La", "2a", 0, 0, 0], ["La", "8g", 0.1323, 0.248, 0.6203], ["In", "2c", 0, 0.5, 0.25], ["Se", "8g", 0.075, 0.3196, 0.9396], ["Se", "8g", 0.0769, 0.1666, 0.2998]], "relaxed_in": "r²SCAN+rVV10", "starting_structure": "a guess, made by putting other elements into another crystal's structure, and relaxing or resizing it with learned potentials"}, "ground_state": {"method": "r²SCAN+rVV10", "program": "our DFT code", "energy_above_hull_meV_per_atom": 16, "magnetic_order": "none"}, "notes_on_the_results": {"notes": ["Part of La 5d lies far down, among the s bands, which pull its lower mark down to −11.2 eV, and can pull its centre too, which comes out at −3.76 eV, so neither is given as a value.", "Part of In 5p lies far down, among the s bands, which pull its lower mark down to −12.9 eV, and can pull its centre too, which comes out at −4.74 eV, so neither is given as a value.", "The remaining notes are on the crystal's structure and ground state.", "At its size, the gap in r²SCAN+rVV10 is typically 20 to 40% too narrow, by our tests, and can be under half the real one."]}, "run_times": {"this_property": ["Our DFT code, r²SCAN+rVV10 single point with density of states (14 atoms, 5×5×5 k-mesh, 9×9×9 k-mesh for the density of states): 71 s on 16 vCPUs (AMD EPYC)."]}}